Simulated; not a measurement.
{"formula": "K6PbI8", "space_group": "Fm-3m", "property": "effective masses", "method": {"name": "r²SCAN+rVV10 without spin–orbit coupling or phonons, as the bare bands' conductivity masses, averaged over each edge's carriers at 300 K", "program": "The DFT code and BoltzTraP2 26.3.1"}, "notes": ["The distance to the next band is the least at one k-point, among the states within 0.1 eV of the edge.", "Spin–orbit coupling on its heavy atoms can change the masses markedly.", "The remaining notes are on the crystal's structure and ground state.", "Without spin–orbit coupling, the gap in r²SCAN+rVV10 of a halide of Tl or Pb is typically about 10% too narrow.", "With spin–orbit coupling a gap in r²SCAN+rVV10 is usually too narrow, so it needn't be nearer the real one than the gap without."], "caution": "Some of these results are doubtful; see the notes after them.", "values": {"electron_mass_mₑ": 0.72, "electron_density_of_states_mass_mₑ": 1.8, "effective_density_of_conduction_states_at_300_K_per_cm3": 6e+19, "conduction_bottom_at": "L", "distance_to_the_next_conduction_band_eV": 0.34, "hole_mass_mₑ": 3.4, "hole_density_of_states_mass_mₑ": 7.5, "effective_density_of_valence_states_at_300_K_per_cm3": 5.1e+20, "valence_top_at": "X", "distance_to_the_next_valence_band_eV": 0.42}, "structure": {"cell": {"a": 13.938}, "sites": [["K", "24d", 0, 0.25, 0.25], ["Pb", "4a", 0, 0, 0], ["I", "8c", 0.25, 0.25, 0.25], ["I", "24e", 0.2338, 0, 0]], "relaxed_in": "r²SCAN+rVV10", "starting_structure": "a guess, made by putting other elements into another crystal's structure, and relaxing or resizing it with learned potentials"}, "ground_state": {"method": "r²SCAN+rVV10", "program": "dft", "energy_above_hull_meV_per_atom": 6, "magnetic_order": "none"}, "notes_on_the_results": {"notes": ["With spin–orbit coupling the conduction bottom is at Γ, so the electrons' masses may differ from these."], "on_the_method": {"known_error": "We have no test on bands as narrow as its holes', whose masses depend strongly on the functional, and whose real carriers often hop as small polarons."}}, "run_times": {"this_property": ["r²SCAN+rVV10 single point with band energies (15 atoms, 16 k-points, bands at 10 k-points): 21 s on 4 vCPUs (Intel Xeon).", "r²SCAN+rVV10 single point with band energies, 4 runs (15 atoms, 16 k-points): from 33 s (bands at 69 k-points) to 1.7 min (bands at 320 k-points) on 16 vCPUs (Intel Xeon), summing to 4.0 min.", "BoltzTraP2, band interpolation and Boltzmann transport (15 atoms, 7 bands, 188 irreducible k-points): 3 s on 4 vCPUs (AMD EPYC).", "Together these used 65 vCPU-minutes."]}}